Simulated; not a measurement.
{"material": "Cmc2₁ Ca₃Ti₂O₇(110) on Cmcm Ta₃N₅(110)", "family": "junctions of semiconductors and insulators", "design": {"substrate": "Ta3N5", "film": "Ca3Ti2O7", "fit": 1}, "method": "One abrupt interface between two stoichiometric slabs in vacuum, at 0 K, with the film strained to the substrate. Indices are on the axes of each space group's standard setting. Each crystal was relaxed beforehand in r²SCAN+rVV10 in VASP. The learned potential PET-MAD ranked its faces and endings, and with D3 chose the arrangement, and but for magnetic metals and some other magnets set the film's thinning and inner displacements and each slab's far face, which DFT holds as they are. r²SCAN+rVV10 in our DFT code (PAW, 480 eV, dipole correction) relaxed up to 6 Å on each side of the interface, and the same atoms of each slab alone, for up to three pairs of endings. The values are those of the pair with the highest work of separation less the cost of its two cuts, which is the potential's less what the bare slabs gain in DFT. Band edges are those of the unstrained bulk crystals in HSE06, plus any spin–orbit shift from r²SCAN in VASP, lined up by the atoms' potentials in each slab's middle, and followed to the interface along any field there.", "check_against_measurements": {"summary": "The valence offsets were compared with published measurements on 103 pairs, whatever face was measured, and the conduction offsets on 40, many of them derived from measured gaps. They were 0.91 and 0.93 eV off (root mean square). Half of the valence offsets were within 0.38 eV, but 19 missed by over 1 eV, and the worst by 3.9 eV. Sorted afterwards, those with a face that is said to be made neutral by a partly filled plane, or with a warning of a field, did no better than predicting no change, and those with a gap of over 6 eV were about 1.2 eV off. The work and the dipole are unchecked. About a fifth of the library was added after this comparison: most of its magnets, ordered alloys and semimetals, every crystal of over 24 atoms, and those with Pr, Nd or a noble gas.", "properties": {"valence offset": {"bar": "missed, with a mean error in a change of 0.92 eV, against a bar of 0.35 and 1.76 for predicting no change", "least_change_taken_as_resolved": "0.95 eV"}, "conduction offset": {"bar": "missed, with a mean error in a change of 0.70 eV, against a bar of 0.35 and 1.42 for predicting no change", "least_change_taken_as_resolved": "0.95 eV"}}}, "known_limit": "Our DFT code often warns that a k-mesh, which is shifted off Γ, lacks the crystal's symmetry. For 107 bulk crystals with that warning, the HSE06 gaps were within 0.1 eV of VASP's. Its effect on the slabs is untested.", "warnings": ["Nothing tests how far the two crystals would react in time, or whether this interface could be grown. Other faces, endings or oxygen contents can give very different values."], "caution": "Some of these results are doubtful; see the notes after them.", "substrate": {"formula": "Ta3N5", "space_group": "Cmcm", "lattice_lengths_A": [3.874, 10.24, 10.272], "face": "(110)", "cells_in_the_ending": 1, "outer_planes_before_relaxing": "N₃, Ta₃ at 0.6 Å, N₂ at 0.9 Å, N₂ at 1.3 Å", "on_the_relaxed_bare_face": "each element's outermost atom lies at a depth of 0.0 Å for N and 0.5 Å for Ta", "hse06_gap_eV": 2.24, "r2scan_rvv10_gap_without_spin_orbit_coupling_eV": 1.58, "spin_orbit_coupling_included": true, "bare_ionisation_energy_eV": 6.24, "bare_electron_affinity_eV": 4.01}, "film": {"formula": "Ca3Ti2O7", "space_group": "Cmc2_1", "lattice_lengths_A": [19.41, 5.4, 5.436], "face": "(110)", "cells_in_the_ending": 1, "outer_planes_before_relaxing": "O, CaO at 0.9 Å, TiO₂ at 1.2 Å, Ca at 1.7 Å (the cut goes through a plane of CaO₂, and leaves it partly filled, with O)", "on_the_relaxed_bare_face": "each element's outermost atom lies at a depth of 0.0 Å for O, 0.5 Å for Ca and 0.9 Å for Ti", "note": "The lattice lengths are the unstrained crystal's, and the bare levels the strained film's.", "hse06_gap_eV": 4.03, "r2scan_rvv10_gap_without_spin_orbit_coupling_eV": 2.87, "spin_orbit_coupling_included": false, "bare_ionisation_energy_eV": 6.79, "bare_electron_affinity_eV": 2.76}, "fit": "1 cell of Ca₃Ti₂O₇(110) on 1 of Ta₃N₅(110), with [001] along [1-10], in 56.2 Å² and 208 atoms; the film is strained by +2.0% and +0.7% in the plane and −1.0% along its normal", "values": {"valence_offset_eV": -2.42, "conduction_offset_eV": -0.62, "work_of_separation_J_per_m2": 1.67, "shortest_distance_across_A": 1.93, "interface_dipole_eV": -1.87, "alignment": "staggered (type II), with the lower conduction edge in Ca₃Ti₂O₇ and the higher valence edge in Ta₃N₅"}, "standard_errors": {}, "definitions": {"valence_offset_eV": "The film's valence edge less the substrate's.", "conduction_offset_eV": "The film's conduction edge less the substrate's.", "work_of_separation_J_per_m2": "The energy to part the interface into two relaxed slabs, with the film still strained.", "shortest_distance_across_A": "The shortest distance between an atom of the substrate and one of the film.", "interface_dipole_eV": "How far joining raises the film's levels against the substrate's, from where a common vacuum level puts them."}, "search": ["the learned potential PET-MAD, with D3's dispersion, relaxed 32 placings, and has a work of separation of 1.74 J/m² for this one", "Ta₃N₅ ends, before relaxing and in one cell of its face, in N₃, Ta₃ at 0.6 Å, N₂ at 0.9 Å, N₂ at 1.3 Å", "Ca₃Ti₂O₇ ends, before relaxing and in one cell of its face, in O, CaO at 0.9 Å, TiO₂ at 1.2 Å, Ca at 1.7 Å (the cut goes through a plane of CaO₂, and leaves it partly filled, with O)"], "other_endings": [], "bonding": "shortest distance across 1.93 Å (Ti–N, the film's atom first); contacts within 1.17 times their covalent radii and 0.7 Å of both atoms' shortest: Ti–N 1.8 per nm² at 1.93 Å, O–Ta 5.3 per nm² at 2.00–2.11 Å, Ca–N 3.6 per nm² at 2.55–2.56 Å", "structure": {"cell_A": [[5.474, 0.0, 0.0], [0.0, 10.272, 0.0], [0.0, 0.0, 60.48]], "symbols": "N N N Ta Ta Ta N N N N Ta Ta Ta N N N N N N Ta Ta Ta N N N N Ta Ta Ta N N N N N N Ta Ta Ta N N N N Ta Ta Ta N N N N N N Ta Ta Ta N N N N Ta Ta Ta N N N N N N Ta Ta Ta N N N N Ta Ta Ta N N N N N N Ta Ta Ta N N N N Ta Ta Ta N N N N N N Ta Ta Ta N N N N Ta Ta Ta N N N O Ca O Ti O O Ca Ti O Ca O O O O Ca O Ti Ca O O Ti O O Ca Ca O O Ti O O Ca Ti O Ca O O O O Ca O Ti Ca O O Ti O O Ca Ca O O Ti O O Ca Ti O Ca O O O O Ca O Ti Ca O O Ti O O Ca Ca O O Ti O O Ca Ti O Ca O O O O Ca O Ti Ca O O Ti O Ca O", "substrate_atoms": 112, "positions_from_the_learned_potential_A": [[0.02, 9.51, 7.41], [0.02, 5.9, 7.41], [0.72, 2.57, 7.71], [0.86, 7.7, 7.94], [1.36, 4.5, 8.13], [1.37, 0.64, 8.13], [2.43, 9.01, 8.24], [2.42, 6.4, 8.25], [3.3, 1.21, 8.61], [3.3, 3.93, 8.6], [4.07, 5.76, 8.89], [4.07, 9.65, 8.89], [4.64, 2.57, 9.16], [5.16, 7.7, 9.43], [0.37, 0.75, 9.7], [0.37, 4.38, 9.69], [3.91, 9.51, 11.0], [3.91, 5.9, 11.0], [4.57, 2.57, 11.26], [4.96, 7.7, 11.46], [0.09, 4.53, 11.69], [0.09, 0.61, 11.69], [0.92, 9.05, 12.04], [0.92, 6.36, 12.04], [1.83, 1.22, 12.31], [1.83, 3.91, 12.31], [2.66, 5.75, 12.62], [2.66, 9.66, 12.62], [3.27, 2.57, 12.85], [3.65, 7.7, 13.0], [4.33, 0.76, 13.25], [4.33, 4.38, 13.25], [2.53, 9.52, 14.64], [2.53, 5.89, 14.64], [3.21, 2.57, 14.9], [3.6, 7.7, 15.05], [4.2, 4.52, 15.28], [4.2, 0.62, 15.28], [5.03, 9.05, 15.59], [5.03, 6.36, 15.59], [0.46, 1.22, 15.93], [0.46, 3.91, 15.93], [1.29, 5.75, 16.25], [1.29, 9.66, 16.25], [1.89, 2.57, 16.47], [2.28, 7.7, 16.62], [2.96, 0.76, 16.88], [2.96, 4.38, 16.88], [1.16, 9.52, 18.27], [1.16, 5.89, 18.27], [1.84, 2.57, 18.53], [2.23, 7.7, 18.67], [2.83, 4.52, 18.9], [2.83, 0.62, 18.9], [3.66, 9.05, 19.21], [3.66, 6.36, 19.21], [4.56, 1.22, 19.55], [4.56, 3.91, 19.55], [5.39, 5.75, 19.87], [5.39, 9.66, 19.87], [0.52, 2.57, 20.1], [0.91, 7.7, 20.24], [1.59, 0.76, 20.5], [1.59, 4.38, 20.5], [5.26, 9.52, 21.89], [5.26, 5.89, 21.89], [0.47, 2.57, 22.15], [0.86, 7.7, 22.29], [1.46, 4.52, 22.52], [1.46, 0.62, 22.52], [2.29, 9.05, 22.84], [2.29, 6.36, 22.84], [3.19, 1.22, 23.18], [3.19, 3.91, 23.18], [4.02, 5.75, 23.49], [4.02, 9.66, 23.49], [4.63, 2.57, 23.72], [5.01, 7.7, 23.87], [0.22, 0.76, 24.12], [0.22, 4.38, 24.12], [3.89, 9.52, 25.51], [3.89, 5.89, 25.51], [4.58, 2.57, 25.77], [4.96, 7.7, 25.92], [0.09, 4.52, 26.15], [0.09, 0.62, 26.15], [0.92, 9.05, 26.43], [0.91, 6.36, 26.48], [1.81, 1.23, 26.78], [1.82, 3.91, 26.77], [2.65, 5.75, 27.15], [2.65, 9.68, 27.07], [3.27, 2.6, 27.35], [3.61, 7.68, 27.47], [4.31, 0.79, 27.7], [4.33, 4.38, 27.79], [2.53, 9.56, 29.05], [2.45, 5.85, 29.17], [3.16, 2.56, 29.4], [3.53, 7.67, 29.52], [4.15, 4.55, 29.9], [4.18, 0.63, 29.71], [5.01, 9.03, 29.89], [5.0, 6.35, 30.16], [0.41, 1.29, 30.32], [0.31, 3.91, 30.79], [1.32, 5.83, 30.91], [1.27, 9.54, 30.55], [1.88, 2.63, 30.97], [2.11, 7.76, 30.95], [2.98, 0.65, 31.41], [2.85, 4.39, 31.4], [3.04, 2.08, 53.07], [1.87, 0.23, 52.56], [5.08, 0.19, 52.59], [4.57, 1.9, 52.16], [3.08, 5.82, 52.03], [5.11, 3.8, 52.13], [1.96, 3.72, 51.85], [4.57, 5.41, 51.16], [1.07, 1.72, 50.99], [1.91, 7.15, 50.58], [3.8, 1.56, 50.52], [2.28, 9.46, 50.59], [5.03, 7.17, 50.5], [1.04, 4.93, 50.12], [4.68, 9.58, 50.32], [3.79, 4.69, 49.68], [2.08, 1.0, 49.59], [5.09, 2.83, 49.07], [2.03, 2.71, 48.69], [0.57, 0.34, 48.64], [2.07, 4.71, 48.6], [2.29, 6.66, 48.37], [3.3, 0.26, 48.17], [4.67, 6.4, 48.17], [1.93, 8.75, 47.47], [0.56, 4.63, 47.45], [4.98, 8.52, 47.24], [4.86, 0.18, 47.03], [3.3, 4.5, 47.02], [4.8, 2.17, 46.88], [2.36, 2.06, 46.49], [4.86, 3.96, 46.01], [1.02, 0.15, 45.89], [1.93, 5.64, 45.52], [3.75, 0.02, 45.45], [2.24, 7.95, 45.28], [4.99, 5.72, 45.18], [1.02, 3.38, 45.02], [4.66, 8.03, 44.95], [3.75, 3.25, 44.58], [2.12, 9.72, 44.45], [5.1, 1.35, 43.97], [2.06, 1.23, 43.59], [0.56, 9.17, 43.45], [2.12, 3.22, 43.43], [2.25, 5.16, 43.23], [3.29, 9.05, 43.02], [4.67, 4.92, 43.0], [1.93, 7.28, 42.32], [0.56, 3.15, 42.3], [4.98, 7.04, 42.09], [4.86, 8.97, 41.88], [3.3, 3.02, 41.87], [4.8, 0.69, 41.72], [2.36, 0.58, 41.34], [4.86, 2.48, 40.86], [1.02, 8.95, 40.73], [1.93, 4.16, 40.37], [3.75, 8.82, 40.3], [2.24, 6.48, 40.13], [4.99, 4.24, 40.03], [1.02, 1.9, 39.86], [4.66, 6.56, 39.79], [3.75, 1.77, 39.43], [2.12, 8.24, 39.3], [5.1, 10.14, 38.82], [2.06, 10.03, 38.44], [0.56, 7.7, 38.3], [2.12, 1.75, 38.28], [2.25, 3.68, 38.08], [3.3, 7.55, 37.82], [4.67, 3.45, 37.88], [1.93, 5.76, 37.22], [0.5, 1.63, 37.24], [5.08, 5.55, 36.98], [4.83, 7.45, 36.76], [3.29, 1.54, 36.73], [4.72, 9.39, 36.38], [2.33, 9.48, 36.23], [4.93, 1.15, 35.72], [1.08, 7.48, 35.57], [2.08, 2.75, 35.12], [3.96, 7.02, 35.04], [2.16, 5.06, 35.02], [5.03, 2.89, 34.98], [1.04, 0.53, 34.84], [5.11, 5.1, 34.62], [3.78, 0.67, 34.22], [2.16, 6.83, 34.26], [4.93, 8.8, 33.95], [2.58, 8.69, 33.7], [0.96, 6.28, 32.92], [2.2, 0.22, 33.18], [1.67, 2.25, 32.91], [4.88, 1.89, 32.65], [0.57, 9.93, 32.42]], "relaxed_positions_A": [[0.02, 9.51, 7.41], [0.02, 5.9, 7.41], [0.72, 2.57, 7.71], [0.86, 7.7, 7.94], [1.36, 4.5, 8.13], [1.37, 0.64, 8.13], [2.43, 9.01, 8.24], [2.42, 6.4, 8.25], [3.3, 1.21, 8.61], [3.3, 3.93, 8.6], [4.07, 5.76, 8.89], [4.07, 9.65, 8.89], [4.64, 2.57, 9.16], [5.16, 7.7, 9.43], [0.37, 0.75, 9.7], [0.37, 4.38, 9.69], [3.91, 9.51, 11.0], [3.91, 5.9, 11.0], [4.57, 2.57, 11.26], [4.96, 7.7, 11.46], [0.09, 4.53, 11.69], [0.09, 0.61, 11.69], [0.92, 9.05, 12.04], [0.92, 6.36, 12.04], [1.83, 1.22, 12.31], [1.83, 3.91, 12.31], [2.66, 5.75, 12.62], [2.66, 9.66, 12.62], [3.27, 2.57, 12.85], [3.65, 7.7, 13.0], [4.33, 0.76, 13.25], [4.33, 4.38, 13.25], [2.53, 9.52, 14.64], [2.53, 5.89, 14.64], [3.21, 2.57, 14.9], [3.6, 7.7, 15.05], [4.2, 4.52, 15.28], [4.2, 0.62, 15.28], [5.03, 9.05, 15.59], [5.03, 6.36, 15.59], [0.46, 1.22, 15.93], [0.46, 3.91, 15.93], [1.29, 5.75, 16.25], [1.29, 9.66, 16.25], [1.89, 2.57, 16.47], [2.28, 7.7, 16.62], [2.96, 0.76, 16.88], [2.96, 4.38, 16.88], [1.16, 9.52, 18.27], [1.16, 5.89, 18.27], [1.84, 2.57, 18.53], [2.23, 7.7, 18.67], [2.83, 4.52, 18.9], [2.83, 0.62, 18.9], [3.66, 9.05, 19.21], [3.66, 6.36, 19.21], [4.56, 1.22, 19.55], [4.56, 3.91, 19.55], [5.39, 5.75, 19.87], [5.39, 9.66, 19.87], [0.52, 2.57, 20.1], [0.91, 7.7, 20.24], [1.59, 0.76, 20.5], [1.59, 4.38, 20.5], [5.26, 9.52, 21.89], [5.26, 5.89, 21.89], [0.47, 2.57, 22.15], [0.86, 7.7, 22.29], [1.46, 4.52, 22.52], [1.46, 0.62, 22.52], [2.29, 9.05, 22.84], [2.29, 6.36, 22.84], [3.19, 1.22, 23.18], [3.19, 3.91, 23.18], [4.02, 5.75, 23.49], [4.02, 9.66, 23.49], [4.63, 2.57, 23.72], [5.01, 7.7, 23.87], [0.22, 0.76, 24.12], [0.22, 4.38, 24.12], [3.89, 9.52, 25.51], [3.89, 5.89, 25.51], [4.58, 2.57, 25.77], [4.96, 7.7, 25.92], [0.09, 4.52, 26.15], [0.09, 0.62, 26.15], [0.91, 9.05, 26.44], [0.92, 6.36, 26.48], [1.82, 1.23, 26.78], [1.83, 3.91, 26.79], [2.65, 5.75, 27.14], [2.64, 9.68, 27.06], [3.27, 2.6, 27.35], [3.6, 7.68, 27.47], [4.32, 0.78, 27.71], [4.34, 4.37, 27.8], [2.53, 9.57, 29.06], [2.46, 5.84, 29.18], [3.17, 2.54, 29.41], [3.55, 7.68, 29.51], [4.18, 4.56, 29.88], [4.19, 0.63, 29.71], [5.02, 9.03, 29.9], [5.01, 6.36, 30.16], [0.42, 1.28, 30.37], [0.34, 3.91, 30.77], [1.34, 5.84, 30.89], [1.26, 9.53, 30.55], [1.91, 2.66, 30.98], [2.13, 7.75, 30.95], [3.03, 0.63, 31.45], [2.88, 4.4, 31.42], [3.07, 2.07, 53.08], [1.9, 0.22, 52.57], [5.1, 0.18, 52.6], [4.59, 1.89, 52.17], [3.1, 5.81, 52.04], [5.14, 3.8, 52.14], [1.98, 3.71, 51.86], [4.6, 5.4, 51.17], [1.09, 1.71, 51.0], [1.94, 7.14, 50.59], [3.83, 1.55, 50.53], [2.3, 9.46, 50.6], [5.06, 7.16, 50.52], [1.07, 4.92, 50.13], [4.7, 9.57, 50.33], [3.81, 4.68, 49.69], [2.11, 0.99, 49.6], [5.12, 2.82, 49.08], [2.05, 2.7, 48.7], [0.59, 0.33, 48.65], [2.1, 4.7, 48.61], [2.32, 6.65, 48.38], [3.32, 0.25, 48.18], [4.69, 6.39, 48.18], [1.96, 8.74, 47.48], [0.58, 4.62, 47.46], [5.01, 8.51, 47.25], [4.89, 0.17, 47.04], [3.33, 4.49, 47.03], [4.82, 2.16, 46.89], [2.39, 2.05, 46.5], [4.88, 3.95, 46.02], [1.04, 0.14, 45.9], [1.95, 5.63, 45.53], [3.78, 0.02, 45.46], [2.27, 7.94, 45.29], [5.01, 5.71, 45.19], [1.04, 3.37, 45.03], [4.69, 8.02, 44.96], [3.78, 3.24, 44.59], [2.15, 9.71, 44.46], [5.12, 1.34, 43.98], [2.08, 1.22, 43.6], [0.59, 9.17, 43.46], [2.15, 3.22, 43.44], [2.27, 5.15, 43.24], [3.32, 9.04, 43.03], [4.69, 4.91, 43.01], [1.96, 7.27, 42.33], [0.58, 3.14, 42.31], [5.01, 7.03, 42.1], [4.89, 8.96, 41.89], [3.33, 3.02, 41.88], [4.82, 0.68, 41.73], [2.39, 0.57, 41.35], [4.88, 2.47, 40.87], [1.04, 8.94, 40.74], [1.95, 4.15, 40.38], [3.78, 8.81, 40.31], [2.27, 6.47, 40.14], [5.01, 4.23, 40.04], [1.04, 1.89, 39.87], [4.69, 6.55, 39.8], [3.78, 1.77, 39.44], [2.15, 8.23, 39.31], [5.12, 10.13, 38.83], [2.08, 10.02, 38.45], [0.59, 7.69, 38.31], [2.15, 1.74, 38.29], [2.27, 3.67, 38.09], [3.32, 7.54, 37.85], [4.69, 3.44, 37.86], [1.96, 5.76, 37.21], [0.51, 1.61, 37.28], [5.11, 5.53, 37.02], [4.85, 7.44, 36.76], [3.3, 1.52, 36.75], [4.74, 9.38, 36.41], [2.36, 9.48, 36.22], [4.97, 1.13, 35.73], [1.09, 7.47, 35.58], [2.13, 2.74, 35.11], [3.99, 6.99, 35.07], [2.15, 5.05, 35.02], [5.05, 2.89, 35.02], [1.06, 0.53, 34.85], [5.16, 5.1, 34.63], [3.8, 0.66, 34.25], [2.18, 6.84, 34.26], [4.96, 8.78, 33.97], [2.62, 8.67, 33.73], [0.97, 6.29, 32.93], [2.24, 0.22, 33.16], [1.71, 2.24, 32.92], [4.92, 1.86, 32.65], [0.62, 9.9, 32.44]], "largest_force_eV_per_A": 0.074}, "notes_on_the_results": {"warnings": ["Ca₃Ti₂O₇'s bare levels, and so the dipole, are those of its partly filled plane, and may be far from a real surface's. So may the line-up, where the crystals hardly bond."]}, "run_times": ["structure search with the learned potential PET-MAD and D3 (208 atoms): 348 s on 16 vCPUs (Intel Xeon).", "r²SCAN+rVV10 potentials and edges of a bulk crystal in our DFT code, 2 runs (16 to 24 atoms): 6 to 9 s each on 16 vCPUs (AMD EPYC).", "HSE06 band edges of a bulk crystal in our DFT code (16 atoms): 13 s on 16 vCPUs (AMD EPYC).", "HSE06 band edges of a bulk crystal in our DFT code (24 atoms): 19 s on 60 vCPUs (AMD EPYC).", "r²SCAN+rVV10 relaxation of a slab in our DFT code, 3 runs (96 to 208 atoms): 119 to 732 s each on 16 vCPUs (AMD EPYC, Intel Xeon).", "r²SCAN+rVV10 single point of a slab in our DFT code, 3 runs (96 to 208 atoms): 39 to 227 s each on 16 vCPUs (AMD EPYC)."]}